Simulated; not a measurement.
{"formula": "KFePd3O8", "space_group": "Cm", "property": "altermagnetism and spin splitting", "method": {"name": "r²SCAN", "program": "dft", "known_error": "Its classing of a given order agreed with a second analysis for all 137 antiferromagnets in our tests, so it is as sure as the calculated order and structure."}, "notes": ["The remaining notes are on the crystal's structure and ground state.", "r²SCAN can choose the wrong magnetic order, or give one to a crystal that really has none."], "caution": "The crystal's structure or ground state is in some doubt; see the notes after the results.", "structure": {"cell": {"a": 13.875, "b": 3.061, "c": 9.614, "beta": 131.64}, "sites": [["K", "2a", 0, 0, 0], ["Fe", "2a", 0.3352, 0, 0.1847], ["Pd", "2a", 0.1363, 0, 0.4648], ["Pd", "2a", 0.6585, 0, 0.8148], ["Pd", "2a", 0.851, 0, 0.5296], ["O", "2a", 0.0395, 0, 0.7425], ["O", "2a", 0.2837, 0, 0.9216], ["O", "2a", 0.3489, 0, 0.3963], ["O", "2a", 0.3359, 0, 0.6546], ["O", "2a", 0.6566, 0, 0.3469], ["O", "2a", 0.6105, 0, 0.5679], ["O", "2a", 0.7067, 0, 0.0604], ["O", "2a", 0.9489, 0, 0.2571]], "relaxed_in": "r²SCAN", "starting_structure": "a guess, made by putting other elements into another crystal's structure, and relaxing or resizing it with learned potentials"}, "values": {"is_altermagnet": false, "largest_spin_moment_within_a_sphere_μB": 3.69}, "ground_state": {"method": "r²SCAN", "program": "dft", "energy_above_hull_meV_per_atom": 0, "magnetic_order": "antiferromagnetic"}, "notes_on_the_results": {"notes": ["In the calculated order, spins are opposed in all of the Fe–Fe pairs at 3.06 Å. The real crystal's pattern can be another.", "It isn't an altermagnet, since a translation takes one spin's atoms to the other's, which makes the two spins' bands the same at every k-point. None of the orders that were searched is one.", "The remaining notes are on the crystal's structure and ground state.", "The crystal's relaxation moved far from the starting structure.", "Without a U, the gap in r²SCAN of a compound with moments on an open d shell can be several times too narrow."]}}